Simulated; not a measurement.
{"title": "B dissolved in V₂N, between its sites and at its vacancies", "series": ["B in conducting nitrides, at vacancies", "B in conducting nitrides, between the sites", "Light impurities in V₂N, at N vacancies", "Light impurities in V₂N, at V vacancies", "Light impurities in V₂N, between the sites"], "method": "Plane-wave PAW DFT in VASP 6.6.1, in a neutral periodic cell of the ideal crystal, of fixed size, with no spin–orbit coupling. The supercells have no spin, though PBEsol tested the guest's main structures for a moment. The learned potentials PET-MAD-S 1.6 and PET-OMat-S 1.0 proposed structures and shaped the optimiser's steps, and give none of the values. r²SCAN relaxed them with quicker settings: a coarse 2×2×2 k-mesh, a smearing of 0.2 eV, a cutoff of 400 eV, and softer PAW datasets, some with fewer semicore shells. Those also gave the guest's force constants, by central differences with the host held still. Its final energies are single points at 500 eV, with the recommended or harder datasets, on a 6×6×6 mesh in the coarse mesh's density (Harris's energy), extrapolated from a smearing of 0.1 eV to none. For those each structure was given any symmetry that it had within 0.1 Å, and stretched to those datasets' lattice, which was relaxed at 800 eV. r²SCAN+rVV10, PBEsol and RPBE gave single points at those structures on the coarse mesh, stretched to each one's own lattice (for r²SCAN+rVV10 only to first order, by the pressure), and take r²SCAN's correction for the mesh and its force constants. Each relaxed its own gases and elements.", "search": "Each potential relaxed the guest from starts all over the crystal and within 2.8 Å of each vacancy, and shook the lowest forms. Forms with a neighbour of another element in the vacancy, and the guest at that neighbour's site, were also sought. r²SCAN screened the unlike low ones by single points, and relaxed the likeliest. A lower form can be missed, and the guest meets no other defect or guest. Twenty random cases were searched again, harder and from another seed but with the same potentials. They gave no lower interstitial, and one trap that was 0.04 eV lower. ", "definitions": "A solution energy is that of putting one guest atom in the crystal, in the lowest form found, and is positive where that costs energy. It's static unless it has the zero-point energies, of the guest and the gas alone. At a vacancy the guest may take the empty site or lie beside it, and the removed atom joins its own pure element (N₂ gas; body-centred cubic V), so those energies are lower in a crystal that is poor in that element, and the sites are not for one equilibrium. A binding energy is that gained when an interstitial guest meets a vacancy that is already there. A solubility is the guests per host atom in equilibrium with 1 bar of each named gas, for an ideal gas and guests that don't meet. Above about −2 it only says how far the guest's activity must fall for the solution to be dilute, and any compound that the guest forms with the host would cap it. Values at a temperature count the guest's own harmonic vibrations and its equivalent places, but not the host's vibrations, expansion, melting or changes of phase, which can be worth a decade or two. A relaxation volume is the defect's swelling of the crystal at a fixed shape: the rise in the cell's pressure times its volume, over the bulk modulus for an even scaling of the perfect crystal. A free crystal's can differ much where the crystal is anisotropic or its atoms shift under pressure, and a small one even in sign. The strain energy is roughly what the even swelling would release, and hasn't been taken off.", "known_errors": "We found no sound measurement for this sort of guest and host, so these values are unchecked. In tests, a still finer mesh moved solution and binding energies by up to 0.07 eV (6%) in eight cases, harder datasets at 600 eV by up to 0.04 eV (1%) in six, and a self-consistent density moved five solution energies by up to 0.03 eV (1%). Seventeen metals' vacancies were within 3% of a second program's. The fine mesh's own correction can be 0.6 eV (20 to 60%), so the other methods, which borrow it, aren't wholly independent. The cell's size wasn't tested. Relaxation volumes come from the coarse mesh, and were up to 12% off for five interstitials, and probably about 20% for copper's vacancy, though one doubtful test gave 50%.", "doubts": ["Some of these results are doubtful; see the notes after them."], "host": {"name": "V₂N", "structure": "ε-Fe₂N type, a hexagonal metal with half its octahedral holes filled", "space_group": "P-31m (162)", "r²SCAN lattice constants, Å": [4.882, 4.882, 4.52], "r²SCAN bulk modulus, under a uniform stretch with no relaxation, GPa": 287, "supercell": "108 sites, about 11 Å or more from their images", "formation energy, eV per atom": {"r²SCAN": -1.08, "r²SCAN+rVV10": -1.13, "PBEsol": -1.12, "RPBE": -0.84}, "r²SCAN mean Bader charges, e": {"V": 0.87, "N": -1.75}}, "forms": {"as an interstitial": {"solution energy, eV": {"from α-rhombohedral B": {"static": {"r²SCAN": 0.63, "r²SCAN+rVV10": 0.62, "PBEsol": 0.66, "RPBE": 0.62}}, "from B₂H₆, leaving H₂": {"static": {"r²SCAN": 0.75, "r²SCAN+rVV10": 0.65, "PBEsol": 0.71, "RPBE": 0.75}, "with zero-point energies": {"r²SCAN": 0.44, "r²SCAN+rVV10": 0.34, "PBEsol": 0.41, "RPBE": 0.46}}}, "agreement": "r²SCAN, r²SCAN+rVV10, PBEsol and RPBE put the static solution energy from α-rhombohedral B from 0.62 to 0.66 eV, a spread of 6% of r²SCAN's value.", "log₁₀ of the solubility in this form": {"under B₂H₆ and H₂": {"100 °C": {"r²SCAN": -3.0, "r²SCAN+rVV10": -1.7, "PBEsol": -2.6, "RPBE": -3.3}, "400 °C": {"r²SCAN": 0.4, "r²SCAN+rVV10": 1.1, "PBEsol": 0.6, "RPBE": 0.3}, "800 °C": {"r²SCAN": 2.1, "r²SCAN+rVV10": 2.5, "PBEsol": 2.2, "RPBE": 2.0}}}, "r²SCAN's lowest form": {"form": "The guest lies 1.88 Å from the nearest site, which is one of V. Site with no atom of its own within 0.7 Å: N (2.1 Å from the guest). An atom of N (4.2 Å from the guest) lies off the sites, or shares one.", "guest's nearest atoms' distances, Å": {"V": [2.0, 2.0, 2.0, 2.09, 2.09, 2.09], "N": [2.51]}, "guest's Bader charge, e": -1.47, "guest's Bader volume, Å³": 10.5, "quanta of the guest's vibrations, meV": [88, 88, 88], "relaxation volume, Å³": 6.5, "strain energy of the fixed cell, eV": 0.03, "atoms around the guest (x y z from it, Å)": "V 0.78 -1.51 -1.06; V 0.92 1.43 -1.06; V -1.70 0.08 -1.06; V 1.63 0.04 1.30; V -0.85 1.39 1.30; V -0.78 -1.43 1.30; N 0.00 0.00 2.51; N 2.47 1.42 0.15; N -0.01 -2.85 0.15; N -2.46 1.43 0.15; V 3.29 -0.04 -0.94; V -1.61 2.87 -0.94; V -1.68 -2.83 -0.94"}, "other low forms": [{"static energy over that form, eV": {"r²SCAN": 0.15, "r²SCAN+rVV10": 0.14, "PBEsol": 0.1, "RPBE": 0.13}, "in r²SCAN": {"form": "The guest lies 1.96 Å from the nearest site, which is one of V.", "guest's nearest atoms' distances, Å": {"V": [2.03, 2.03, 2.03, 2.03, 2.03, 2.03], "N": [2.4, 2.4]}, "guest's Bader charge, e": -1.31, "guest's Bader volume, Å³": 9.7, "quanta of the guest's vibrations, meV": [85, 85, 94], "relaxation volume, Å³": 6.1, "strain energy of the fixed cell, eV": 0.03, "atoms around the guest (x y z from it, Å)": "V 1.64 0.05 1.19; V -0.87 1.40 1.19; V -0.77 -1.45 1.19; V 0.77 -1.45 -1.19; V 0.87 1.40 -1.19; V -1.64 0.05 -1.19; N 0.00 0.00 2.40; N 0.00 0.00 -2.40; N 2.46 1.42 0.00; N 0.00 -2.84 0.00; N -2.46 1.42 0.00; V 1.66 -2.82 1.10; V 1.61 2.85 1.10; V 3.27 -0.03 -1.10; V -3.27 -0.03 1.10; V -1.61 2.85 -1.10; V -1.66 -2.82 -1.10"}}]}, "at the N vacancy": {"site": "N has 2 kinds of site, and its lowest vacancy found is on the Wyckoff site 2d with or without the guest.", "lone vacancy's formation energy, eV": {"r²SCAN": 3.64, "r²SCAN+rVV10": 3.81, "PBEsol": 3.77, "RPBE": 2.86}, "solution energy, with the making of the vacancy, eV": {"from α-rhombohedral B": {"static": {"r²SCAN": 2.17, "r²SCAN+rVV10": 2.34, "PBEsol": 2.51, "RPBE": 1.62}}, "from B₂H₆, leaving H₂": {"static": {"r²SCAN": 2.3, "r²SCAN+rVV10": 2.37, "PBEsol": 2.56, "RPBE": 1.76}, "with zero-point energies": {"r²SCAN": 1.99, "r²SCAN+rVV10": 2.06, "PBEsol": 2.26, "RPBE": 1.46}}}, "binding energy, eV": {"static": {"r²SCAN": 2.09, "r²SCAN+rVV10": 2.1, "PBEsol": 1.92, "RPBE": 1.85}, "with zero-point energies": {"r²SCAN": 2.09, "r²SCAN+rVV10": 2.1, "PBEsol": 1.92, "RPBE": 1.85}}, "agreement": "r²SCAN, r²SCAN+rVV10, PBEsol and RPBE put the static binding energy from 1.85 to 2.10 eV, a spread of 12% of r²SCAN's value.", "log₁₀ of the vacancies per host atom that would trap half of the guests": {"100 °C": {"r²SCAN": -28.6, "r²SCAN+rVV10": -28.7, "PBEsol": -26.3, "RPBE": -25.4}, "400 °C": {"r²SCAN": -16.0, "r²SCAN+rVV10": -16.0, "PBEsol": -14.7, "RPBE": -14.2}, "800 °C": {"r²SCAN": -10.1, "r²SCAN+rVV10": -10.2, "PBEsol": -9.3, "RPBE": -9.0}}, "in r²SCAN": {"form": "The guest is on a site of N, 0.0 Å from its centre.", "guest's nearest atoms' distances, Å": {"V": [2.05, 2.05, 2.05, 2.05, 2.05, 2.05]}, "guest's Bader charge, e": -1.59, "guest's Bader volume, Å³": 11.1, "quanta of the guest's vibrations, meV": [85, 89, 89], "relaxation volume, Å³": 3.1, "strain energy of the fixed cell, eV": 0.01, "atoms around the guest (x y z from it, Å)": "V -1.66 -0.07 1.19; V -0.77 1.48 -1.19; V -0.89 -1.41 -1.19; V 0.89 -1.41 1.19; V 0.77 1.48 1.19; V 1.66 -0.07 -1.19; N 0.00 2.85 0.00; N -2.47 -1.42 0.00; N 2.47 -1.42 0.00; V -1.63 2.84 1.15; V -1.65 -2.83 1.15; V -3.27 -0.01 -1.15; V 3.27 -0.01 1.15; V 1.65 -2.83 -1.15; V 1.63 2.84 -1.15"}}, "at the V vacancy": {"lone vacancy's formation energy, eV": {"r²SCAN": 2.73, "r²SCAN+rVV10": 2.87, "PBEsol": 2.99, "RPBE": 2.48}, "solution energy, with the making of the vacancy, eV": {"from α-rhombohedral B": {"static": {"r²SCAN": 3.07, "r²SCAN+rVV10": 3.15, "PBEsol": 3.17, "RPBE": 2.84}}, "from B₂H₆, leaving H₂": {"static": {"r²SCAN": 3.19, "r²SCAN+rVV10": 3.19, "PBEsol": 3.23, "RPBE": 2.98}, "with zero-point energies": {"r²SCAN": 2.86, "r²SCAN+rVV10": 2.85, "PBEsol": 2.9, "RPBE": 2.66}}}, "binding energy, eV": {"static": {"r²SCAN": 0.28, "r²SCAN+rVV10": 0.34, "PBEsol": 0.47, "RPBE": 0.25}, "with zero-point energies": {"r²SCAN": 0.31, "r²SCAN+rVV10": 0.37, "PBEsol": 0.5, "RPBE": 0.28}}, "agreement": "r²SCAN, r²SCAN+rVV10, PBEsol and RPBE put the static binding energy from 0.25 to 0.47 eV, a spread of 79% of r²SCAN's value.", "log₁₀ of the vacancies per host atom that would trap half of the guests": {"100 °C": {"r²SCAN": -4.9, "r²SCAN+rVV10": -5.7, "PBEsol": -7.5, "RPBE": -4.5}, "400 °C": {"r²SCAN": -3.1, "r²SCAN+rVV10": -3.6, "PBEsol": -4.6, "RPBE": -2.9}, "800 °C": {"r²SCAN": -2.3, "r²SCAN+rVV10": -2.6, "PBEsol": -3.2, "RPBE": -2.1}}, "in r²SCAN": {"form": "The guest lies 1.36 Å from the nearest site, which is one of V. Site with no atom of its own within 0.7 Å: V (1.4 Å from the guest).", "guest's nearest atoms' distances, Å": {"N": [1.59]}, "guest's Bader charge, e": -0.27, "guest's Bader volume, Å³": 9.2, "quanta of the guest's vibrations, meV": [46, 75, 89], "relaxation volume, Å³": -0.4, "strain energy of the fixed cell, eV": 0.0, "atoms around the guest (x y z from it, Å)": "N 0.29 0.00 -1.56; V 1.26 -1.51 -0.62; V 1.33 1.47 -0.66; V -0.46 1.40 1.59; V -0.39 -1.40 1.60; V 1.98 -0.02 1.58; N -2.11 1.47 0.52; N 0.39 0.00 2.78; N 0.38 -2.86 0.50; N -2.07 -1.43 -1.77; V -1.29 -2.81 -0.63; V -1.24 2.86 -0.57; V -0.42 -1.39 -2.84; V -0.39 1.38 -2.89; N 2.88 1.42 0.52; V -2.86 0.00 1.57; N 0.37 2.83 -1.73; V 1.99 0.01 -2.82"}}}, "notes_on_the_results": {"doubts": ["This crystal has empty places, and in the lowest interstitial at least one of its atoms has left its own site, which may take a high barrier. The values assume that such an atom stays near, though it may go off altogether and leave the guest with a vacancy. By the quicker settings, the guest in the undisturbed crystal lies about 0.1 eV higher, and would have a higher solution energy, a stronger binding to vacancies and perhaps a lower barrier, by up to that much."]}, "run_times": ["a perfect crystal, relaxed in r²SCAN in VASP, 4 runs (1 to 12 atoms): 64 to 2,169 s each on 32 vCPUs (AMD EPYC, Intel Xeon).", "a perfect crystal, relaxed in PBEsol in VASP, 3 runs (1 to 12 atoms): 40 to 711 s each on 32 vCPUs (AMD EPYC, Intel Xeon).", "a perfect crystal, relaxed in RPBE in VASP, 3 runs (1 to 12 atoms): 37 to 875 s each on 32 vCPUs (AMD EPYC, Intel Xeon).", "a perfect crystal, relaxed in r²SCAN+rVV10 in VASP, 3 runs (1 to 12 atoms): 111 to 1,196 s each on 32 vCPUs (AMD EPYC, Intel Xeon).", "a reference gas, relaxed in r²SCAN in VASP, with its vibrations, 3 runs (2 to 8 atoms): 197 to 926 s each on 16 vCPUs (AMD EPYC).", "a reference gas, relaxed in PBEsol in VASP, with its vibrations, 3 runs (2 to 8 atoms): 131 to 347 s each on 16 vCPUs (AMD EPYC).", "a reference gas, relaxed in RPBE in VASP, with its vibrations, 3 runs (2 to 8 atoms): 90 to 338 s each on 16 vCPUs (AMD EPYC).", "a reference gas, relaxed in r²SCAN+rVV10 in VASP, with its vibrations, 3 runs (2 to 8 atoms): 550 to 2,376 s each on 16 vCPUs (AMD EPYC).", "single points in r²SCAN and r²SCAN+rVV10 in VASP, with Bader charges by critic2, and r²SCAN's levels on the fine mesh, 10 runs (107 to 109 atoms): 3,637 to 9,461 s each on 32 vCPUs (AMD EPYC, Intel Xeon).", "a PBEsol single point in VASP, on the coarse mesh, 10 runs (107 to 109 atoms): 479 to 1,036 s each on 16 vCPUs (AMD EPYC, Intel Xeon).", "a RPBE single point in VASP, on the coarse mesh, 10 runs (107 to 109 atoms): 506 to 3,154 s each on 16 vCPUs (AMD EPYC, Intel Xeon).", "a search for forms and paths with the learned potential PET-MAD-S 1.6, which only proposes structures (109 atoms): 1,640 s on 8 vCPUs (AMD EPYC).", "a search for forms and paths with the learned potential PET-OMat-S 1.0, which only proposes structures (109 atoms): 647 s on 8 vCPUs (Intel Xeon).", "the choice of the next runs, with any further paths from the learned potential PET-MAD-S 1.6, 10 runs: 2 to 144 s each on 4 vCPUs (AMD EPYC, Intel Xeon).", "a r²SCAN single point in VASP, to screen a proposed structure, 59 runs (107 to 109 atoms): 344 to 1,660 s each on 16 vCPUs (AMD EPYC, Intel Xeon).", "a r²SCAN relaxation in VASP, with the guest's force constants, 8 runs (108 to 109 atoms): 1,514 to 3,097 s each on 32 vCPUs (AMD EPYC, Intel Xeon).", "a r²SCAN search for a saddle in VASP, with the guest's force constants and a descent to its ends, 3 runs (109 atoms): 2,593 to 5,306 s each on 32 vCPUs (AMD EPYC, Intel Xeon).", "PBEsol single points in VASP, with and without spin, 4 runs (108 to 109 atoms): 1,412 to 2,216 s each on 16 vCPUs (AMD EPYC).", "a search for single sites' forms with the learned potential PET-MAD-S 1.6, which only proposes structures, 2 runs (107 atoms): 292 to 509 s each on 4 vCPUs (Intel Xeon).", "a search for single sites' forms with the learned potential PET-OMat-S 1.0, which only proposes structures, 2 runs (107 atoms): 285 to 390 s each on 4 vCPUs (Intel Xeon).", "a r²SCAN relaxation in VASP, 3 runs (107 atoms): 992 to 1,092 s each on 32 vCPUs (AMD EPYC).", "a search for the guest's forms at a vacancy with the learned potential PET-MAD-S 1.6, which only proposes structures, 4 runs (108 atoms): 193 to 349 s each on 8 vCPUs (AMD EPYC, Intel Xeon).", "a search for the guest's forms at a vacancy with the learned potential PET-OMat-S 1.0, which only proposes structures, 2 runs (108 atoms): 126 to 215 s each on 8 vCPUs (Intel Xeon)."]}